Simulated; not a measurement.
{"formula": "Ba3CaPdO6", "space_group": "R-3c", "property": "infrared spectrum", "method": {"name": "r²SCAN, from the harmonic vibrations at Γ and the Born charges", "program": "dft", "known_error": "In our tests of r²SCAN on 200 measured infrared and Raman lines of 41 crystals, half of the frequencies were within 1.6% and nine in ten within 7%, soft ones worst, but no intensity was compared with a measurement."}, "notes": ["By symmetry, the optical modes are 4A1g + 10Eg, seen in Raman spectra alone; 6A2u + 11Eu, seen in infrared spectra alone; and 5A1u + 6A2g, seen in neither.", "Only a few kinds of bond are examined in naming a mode's motion, so it may also stretch others.", "The lines are at their harmonic, transverse frequencies. Stability away from Γ wasn't calculated. Intensities are areas, averaged over directions and for a mole of the formula as it's written. A relative one has the largest as 100, and is null where symmetry forbids the line. Brackets give the direction of the field that is absorbed. Only the main shares of the kinetic energy are given.", "The remaining notes are on the crystal's structure and ground state.", "In our tests on compounds of Rh, Ir, Pd, Pt or Au with oxygen or a halogen, the gap in r²SCAN was typically 30 to 50% narrower than HSE06's, which may itself be too wide."], "structure": {"cell": {"a": 10.237, "c": 11.727}, "sites": [["Ba", "18e", 0.3635, 0, 0.25], ["Ca", "6a", 0, 0, 0.25], ["Pd", "6b", 0, 0, 0], ["O", "36f", 0.0181, 0.1684, 0.3935]], "relaxed_in": "r²SCAN", "starting_structure": "a guess, made by putting other elements into another crystal's structure, and relaxing or resizing it with learned potentials"}, "values": {"infrared_active_lines": 17, "strongest_line_cm-1": 451, "its_intensity_km_per_mol": 1429, "total_intensity_km_per_mol": 6921, "highest_polar_longitudinal_frequency_cm-1": 563, "lines": [{"frequency_cm-1": 88, "symmetry": "A1g", "relative_intensity": null, "raman_active": true, "kinetic_energy": "Ba 99%"}, {"frequency_cm-1": 88, "symmetry": "A2g", "relative_intensity": null, "raman_active": false, "kinetic_energy": "Ba 99%"}, {"frequency_cm-1": 89, "symmetry": "Eu (⊥ c)", "relative_intensity": 0, "raman_active": false, "kinetic_energy": "Ba 99%"}, {"frequency_cm-1": 90, "symmetry": "Eg", "relative_intensity": null, "raman_active": true, "kinetic_energy": "Ba 99%"}, {"frequency_cm-1": 92, "symmetry": "A2u (∥ c)", "relative_intensity": 0, "raman_active": false, "kinetic_energy": "Ba 97%"}, {"frequency_cm-1": 106, "symmetry": "Eg", "relative_intensity": null, "raman_active": true, "kinetic_energy": "Ba 84%"}, {"frequency_cm-1": 117, "symmetry": "A2u (∥ c)", "relative_intensity": 13, "raman_active": false, "kinetic_energy": "Ba 39%, Pd 32%, O 17%"}, {"frequency_cm-1": 126, "symmetry": "Eu (⊥ c)", "relative_intensity": 4, "raman_active": false, "kinetic_energy": "Ba 76%, Pd 17%"}, {"frequency_cm-1": 128, "symmetry": "A1u", "relative_intensity": null, "raman_active": false, "kinetic_energy": "Ba 98%"}, {"frequency_cm-1": 130, "symmetry": "Eg", "relative_intensity": null, "raman_active": true, "kinetic_energy": "Ba 90%"}, {"frequency_cm-1": 130, "symmetry": "A2g", "relative_intensity": null, "raman_active": false, "kinetic_energy": "Ba 94%"}, {"frequency_cm-1": 150, "symmetry": "Eu (⊥ c)", "relative_intensity": 52, "raman_active": false, "kinetic_energy": "Pd 51%, O 28%, Ba 20%", "motion": "shifts PdO₆ groups"}, {"frequency_cm-1": 159, "symmetry": "Eu (⊥ c)", "relative_intensity": 27, "raman_active": false, "kinetic_energy": "Ba 38%, Pd 36%, O 24%", "motion": "shifts PdO₆ groups"}, {"frequency_cm-1": 190, "symmetry": "A2g", "relative_intensity": null, "raman_active": false, "kinetic_energy": "O 99%", "motion": "turns PdO₆ groups"}, {"frequency_cm-1": 191, "symmetry": "A1u", "relative_intensity": null, "raman_active": false, "kinetic_energy": "Pd 71%, O 28%", "motion": "shifts PdO₆ groups"}, {"frequency_cm-1": 195, "symmetry": "Eg", "relative_intensity": null, "raman_active": true, "kinetic_energy": "O 40%, Ca 34%, Ba 26%"}, {"frequency_cm-1": 202, "symmetry": "A1g", "relative_intensity": null, "raman_active": true, "kinetic_energy": "O 99%", "motion": "turns PdO₆ groups"}, {"frequency_cm-1": 227, "symmetry": "Eu (⊥ c)", "relative_intensity": 0, "raman_active": false, "kinetic_energy": "Ca 81%"}, {"frequency_cm-1": 255, "symmetry": "Eg", "relative_intensity": null, "raman_active": true, "kinetic_energy": "O 95%", "motion": "turns PdO₆ groups"}, {"frequency_cm-1": 260, "symmetry": "A2g", "relative_intensity": null, "raman_active": false, "kinetic_energy": "Ca 63%, O 31%"}, {"frequency_cm-1": 262, "symmetry": "A2u (∥ c)", "relative_intensity": 1, "raman_active": false, "kinetic_energy": "O 99%", "motion": "bends PdO₆ groups"}, {"frequency_cm-1": 282, "symmetry": "A1u", "relative_intensity": null, "raman_active": false, "kinetic_energy": "O 100%", "motion": "bends PdO₆ groups"}, {"frequency_cm-1": 291, "symmetry": "A2u (∥ c)", "relative_intensity": 56, "raman_active": false, "kinetic_energy": "Ca 68%, O 20%"}, {"frequency_cm-1": 297, "symmetry": "Eg", "relative_intensity": null, "raman_active": true, "kinetic_energy": "O 67%, Ca 33%"}, {"frequency_cm-1": 323, "symmetry": "Eu (⊥ c)", "relative_intensity": 8, "raman_active": false, "kinetic_energy": "O 89%", "motion": "bends PdO₆ groups"}, {"frequency_cm-1": 341, "symmetry": "Eg", "relative_intensity": null, "raman_active": true, "kinetic_energy": "O 89%", "motion": "bends PdO₆ groups"}, {"frequency_cm-1": 344, "symmetry": "Eu (⊥ c)", "relative_intensity": 9, "raman_active": false, "kinetic_energy": "O 90%", "motion": "bends PdO₆ groups"}, {"frequency_cm-1": 354, "symmetry": "Eu (⊥ c)", "relative_intensity": 0, "raman_active": false, "kinetic_energy": "O 96%", "motion": "bends PdO₆ groups"}, {"frequency_cm-1": 367, "symmetry": "Eg", "relative_intensity": null, "raman_active": true, "kinetic_energy": "O 99%", "motion": "bends PdO₆ groups"}, {"frequency_cm-1": 383, "symmetry": "A2g", "relative_intensity": null, "raman_active": false, "kinetic_energy": "O 68%, Ca 31%", "motion": "bends PdO₆ groups"}, {"frequency_cm-1": 387, "symmetry": "Eu (⊥ c)", "relative_intensity": 18, "raman_active": false, "kinetic_energy": "O 91%", "motion": "bends PdO₆ groups"}, {"frequency_cm-1": 397, "symmetry": "A2u (∥ c)", "relative_intensity": 61, "raman_active": false, "kinetic_energy": "O 78%, Pd 15%", "motion": "bends PdO₆ groups"}, {"frequency_cm-1": 428, "symmetry": "A1g", "relative_intensity": null, "raman_active": true, "kinetic_energy": "O 100%", "motion": "bends PdO₆ groups"}, {"frequency_cm-1": 440, "symmetry": "A2u (∥ c)", "relative_intensity": 57, "raman_active": false, "kinetic_energy": "O 70%, Pd 23%", "motion": "stretches Pd–O antisymmetrically"}, {"frequency_cm-1": 451, "symmetry": "Eu (⊥ c)", "relative_intensity": 100, "raman_active": false, "kinetic_energy": "O 72%, Pd 26%", "motion": "stretches Pd–O antisymmetrically"}, {"frequency_cm-1": 466, "symmetry": "A1u", "relative_intensity": null, "raman_active": false, "kinetic_energy": "O 78%, Pd 22%", "motion": "bends PdO₆ groups"}, {"frequency_cm-1": 470, "symmetry": "A1u", "relative_intensity": null, "raman_active": false, "kinetic_energy": "O 95%", "motion": "stretches Pd–O antisymmetrically"}, {"frequency_cm-1": 474, "symmetry": "Eg", "relative_intensity": null, "raman_active": true, "kinetic_energy": "O 100%", "motion": "stretches Pd–O antisymmetrically"}, {"frequency_cm-1": 488, "symmetry": "Eu (⊥ c)", "relative_intensity": 77, "raman_active": false, "kinetic_energy": "O 81%, Pd 18%", "motion": "stretches Pd–O antisymmetrically"}, {"frequency_cm-1": 490, "symmetry": "Eg", "relative_intensity": null, "raman_active": true, "kinetic_energy": "O 99%", "motion": "stretches Pd–O antisymmetrically"}, {"frequency_cm-1": 516, "symmetry": "A2g", "relative_intensity": null, "raman_active": false, "kinetic_energy": "O 99%", "motion": "stretches Pd–O symmetrically"}, {"frequency_cm-1": 531, "symmetry": "A1g", "relative_intensity": null, "raman_active": true, "kinetic_energy": "O 100%", "motion": "stretches Pd–O symmetrically"}]}, "ground_state": {"method": "r²SCAN", "program": "dft", "energy_above_hull_meV_per_atom": 0, "magnetic_order": "none"}, "notes_on_the_results": {"notes": ["The Born charges, as means over directions and each element's atoms, are 2.85 for Ba, 2.23 for Ca, 2.34 for Pd and −2.19 for O. A line's dipole needn't follow from the mean Born charges, since their principal values run from 2.17 to 3.53 for Ba, from 1.44 to 3.83 for Ca and from −3.16 to −1.66 for O."]}, "run_times": {"this_property": ["r²SCAN DFPT Γ-point phonons, permittivity and Born charges with their ground state (22 atoms, 54 k-points, further k-points of its own for the field's response): 66 s on 16 vCPUs (AMD EPYC)."]}}